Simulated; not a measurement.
{"formula": "CrPS3", "space_group": "Pnma", "property": "magnetic ground state among collinear orders", "method": {"name": "r²SCAN+rVV10", "program": "dft", "known_error": "On insulators without a U in our tests, it told rightly whether a magnet has a net moment or is an antiferromagnet in 124 of 135, missed measured ordered moments by 0.4 μB on average, and gave an order to 9 of 22 that really have none. Its competing phases and elements may have used any of our builds. Put on one zero, their energies agreed within 0.13 meV per atom in nine of ten, but about one magnetic run in fifty ended in another state."}, "notes": ["The moments are spins alone, and a site's is that within a sphere whose radius is about 0.4 of its atom's shortest bond.", "A label such as S3 counts that element's sites, in the structure's order.", "Without a U, the gap in r²SCAN+rVV10 of a compound with moments on an open d shell can be several times too narrow."], "caution": "Some of these results are doubtful; see the notes after them.", "structure": {"cell": {"a": 8.845, "b": 3.36, "c": 13.14}, "sites": [["Cr", "4c", 0.1365, 0.25, 0.0461], ["P", "4c", 0.0752, 0.25, 0.6438], ["S", "4c", 0.0183, 0.25, 0.8876], ["S", "4c", 0.1757, 0.25, 0.4965], ["S", "4c", 0.2831, 0.25, 0.2049]], "relaxed_in": "r²SCAN+rVV10", "starting_structure": "a guess, made by putting other elements into another crystal's structure, and relaxing or resizing it with learned potentials"}, "values": {"magnetic_order": "antiferromagnetic", "kind_of_order_is_decided_in_this_method": true, "net_moment_μB_per_formula_unit": 0.0, "site_moments_μB": {"Cr": [2.57, -2.57], "S3": [0.03, -0.03]}, "list_of_orders": [{"order": "parallel spins", "energy_meV_per_magnetic_atom": 0}, {"order": "spins opposed in none of the Cr–Cr pairs at 3.37 Å, all at 6.79 Å and half at 6.90 Å", "energy_meV_per_magnetic_atom": 2.0}, {"order": "spins opposed in none of the Cr–Cr pairs at 3.37 Å, none at 6.79 Å and all at 6.90 Å", "energy_meV_per_magnetic_atom": 3.3}, {"order": "spins opposed in 3/8 of the Cr–Cr pairs at 3.37 Å, 3/4 at 6.79 Å and 1/3 at 6.90 Å", "energy_meV_per_magnetic_atom": 7.0}, {"order": "the ground state's order (spins opposed in half of the Cr–Cr pairs at 3.37 Å, all at 6.79 Å and 1/3 at 6.90 Å)", "energy_meV_per_magnetic_atom": 16.2}]}, "ground_state": {"method": "r²SCAN+rVV10", "program": "dft", "energy_above_hull_meV_per_atom": 95}, "notes_on_the_results": {"notes": ["By their coarse meshes of k-points, the list's energies can be several meV off.", "Spins are opposed in all of the Cr–Cr pairs at 3.18 Å and in none at 3.36 Å. The spins form alternating (011) layers, 1.3 to 1.9 Å apart.", "This is the lowest state found from 18 collinear starts. The list's distances and energies, per Cr, are from rougher runs with fewer k-points, on the structure relaxed from parallel spins. With the two compared states relaxed and with the full k-points, this state lies 14.7 meV per Cr below parallel spins. The list leaves out further states, from +9.3 up.", "This order ends lower than in the list, after a relaxation that strains the crystal by up to 3.0% and shifts atoms by up to 0.09 Å."]}}